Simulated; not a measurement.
{"property": "how strain changes a point defect's energies", "host": "polar orthorhombic HfO2", "formula": "HfO2", "defect": "Y on a site of Hf paired with Y on a site of Hf", "symbol": "Y_Hf–Y_Hf", "method": "Plane-wave PAW DFT, in a supercell of 144 sites with one k-point away from Γ, Gaussian smearing of 0.01 eV and no symmetry, at 0 K and without vibrations, dispersion or spin–orbit coupling. Each charge starts from its own lowest site, structure and spin, which a search of many sites, rebonded shapes and random moves had found in r²SCAN and HSE06, without strain and with an older build. At the charge 0 the start is instead a lower state that another HSE06 run had found. HSE06 relaxed the atoms to 0.005 eV/Å without strain, and to 0.01 at each strain of the series. DD-r²SCAN and r²SCAN each moved the atoms again, without strain. Each method has its own lattice and elastic constants, and its cutoff's middle is 510 eV in HSE06, 570 eV in DD-r²SCAN and 570 eV in r²SCAN. DD-r²SCAN is a dielectric-dependent global hybrid on r²SCAN, whose 21.2% of exact exchange is the inverse of r²SCAN's optical permittivity. Each relaxed cell was searched for lower electronic states. A strained one starts from the unstrained structure and magnetic order, so another form may come lower under strain. Dipoles come from the stress less the perfect supercell's, averaged over the defect's own symmetry. Charged formation energies have Kumagai and Oba's correction, with r²SCAN's static permittivity and its slope in the strain. Their dipoles take the band edge's own slope, in place of the program's estimated offset.", "known_error": "Against measurements, and as a share of their mean size, HSE06 missed the volumes of 12 dopants in Si, Ge, GaAs and diamond by 20% on average, the pressure shifts of 16 levels in Si, Ge, GaAs and InP by 19%, and the traceless dipoles of 6 defects in Si and diamond by 26%, with every clear sign right. Most of those levels' shifts are largely the band's own. No other host was checked, and so no oxide or nitride.", "definitions": "Strain and stress are positive in tension. The conventional cell's a lies along x and its b in the plane of x and y, and tensors are listed as xx, yy, zz, yz, xz and xy. The elastic dipole is minus the formation energy's slope in the strain, with the atoms' chemical potentials fixed. The relaxation volume is that energy's slope in the pressure, where 1 Å³ is 6.24 meV/GPa. It's the crystal's change of volume at a fixed number of sites. An atom's listed neighbours are only its nearest, and may leave out bonds that are over about a tenth longer. A charged defect's values depend on where its electrons go, and have the Fermi level tied to the valence band's top unless they name the conduction band. Where a strain splits either edge, dipoles and slopes take its mean, while the series takes the highest valence state and the lowest conduction one. Under biaxial strain the crystal is a film on the named plane with a free face, and under uniaxial stress a bar along the named direction with free sides, both by linear elasticity. The values hold only for the printed form and its copies under the host's symmetry. Any form on an unlike site or along an unlike bond wasn't strained, though it can lie close in energy and have slopes of the other sign.", "notes": ["At the charge -2: In the search this pair lay above its separated parts at every Fermi level, so it isn't bound, and would last only while they can't move.", "By the search and further runs it can also take the charge +2, at which it wasn't strained."], "host_crystal": {"space_group": "Pca2_1", "a_b_c_Å": {"HSE06": [5.245, 5.034, 5.061], "DD-r²SCAN": [5.226, 5.017, 5.043], "r²SCAN": [5.246, 5.03, 5.059]}, "volume_per_atom_Å3": {"HSE06": 11.14, "DD-r²SCAN": 11.02, "r²SCAN": 11.12}, "bulk_modulus_GPa": {"HSE06": 222, "DD-r²SCAN": 235, "r²SCAN": 223}, "elastic_constants_in_HSE06_GPa": {"C11": 384, "C12": 146, "C13": 108, "C22": 425, "C23": 134, "C33": 416, "C44": 100, "C55": 93, "C66": 137}, "band_gap_eV": {"HSE06": 6.09, "DD-r²SCAN": 6.9, "r²SCAN": 4.94}, "gap_under_pressure_meV_per_GPa": {"HSE06": 8.8, "DD-r²SCAN": 11.3, "r²SCAN": 11.1}, "dipole_to_add_per_unit_charge_for_the_conduction_band_in_HSE06_eV": [-0.1, 2.9, 3.4, 0.0, 0.0, 0.0]}, "states": [{"charge": 0, "net_spin_μB": 0, "structure_in_HSE06": {"point_group_within_0.1_Å": "1", "in_words": "One Y has 7 O at 2.16 to 2.44 Å, and lies on a site of Hf, which in the perfect crystal has 7 neighbours at a mean 2.15 Å. One Y has 7 O at 2.10 to 2.29 Å, and lies 0.26 Å from a site of Hf, which in the perfect crystal has 7 neighbours at a mean 2.15 Å. The host's other largest moves are O by 0.82 Å and O by 0.53 Å.", "nearest_atoms_Å": ["Y -1.20 -0.09 1.36", "Y 1.20 0.09 -1.36", "O -2.61 -1.01 2.60", "O -1.17 1.83 0.39", "O 2.10 1.89 -2.15", "O 2.63 -0.94 -0.01", "O 0.17 -1.34 2.58", "O -0.01 -1.37 -0.04", "O -0.59 1.16 -2.20", "O 0.04 -1.34 -2.65", "O -2.75 -0.96 -0.08", "O 0.23 1.44 0.44", "O -0.54 1.07 3.21", "O 2.80 -0.96 -2.64"]}, "Bader_charges_and_volumes_in_HSE06": "Y +2.28 e and 11.5 Å³; Y +2.24 e and 11.3 Å³; the perfect host's Hf +2.78 e and 9.7 Å³; the perfect host's O -1.39 e and 11.9 Å³", "elastic_dipole_eV": {"HSE06": [13.0, 28.9, 26.7, -4.9, -3.4, 2.1], "DD-r²SCAN": [14.1, 30.6, 27.9, -5.3, -3.5, 2.4], "r²SCAN": [13.6, 29.7, 27.2, -5.0, -3.4, 2.4]}, "relaxation_volume_Å3": {"HSE06": 16.1, "DD-r²SCAN": 16.3, "r²SCAN": 16.6}, "slopes_of_the_formation_energy": {"meV_per_%_of_biaxial_strain": {"(0 0 1)": {"HSE06": -264, "DD-r²SCAN": -279, "r²SCAN": -270}}, "meV_per_%_of_strain_under_uniaxial_stress": {"[1 0 0]": {"HSE06": -1, "DD-r²SCAN": 2, "r²SCAN": 1}}}}, {"charge": -2, "net_spin_μB": 0, "structure_in_HSE06": {"point_group_within_0.1_Å": "1", "in_words": "One Y has 7 O at 2.16 to 2.33 Å, and lies on a site of Hf, which in the perfect crystal has 7 neighbours at a mean 2.15 Å. One Y has 7 O at 2.16 to 2.36 Å, and lies on a site of Hf, which in the perfect crystal has 7 neighbours at a mean 2.15 Å.", "nearest_atoms_Å": ["Y -1.44 -0.01 1.26", "Y 1.44 0.01 -1.26", "O 0.56 1.78 -2.11", "O -0.52 1.75 0.40", "O 0.09 -1.16 0.00", "O -0.01 -1.07 2.59", "O -3.29 1.02 0.46", "O 3.30 1.02 -2.07", "O 2.06 1.00 0.68", "O -2.05 1.00 3.21", "O 2.60 -1.47 -2.59", "O -2.62 -1.47 -0.06", "O -2.74 -1.43 2.57", "O 2.77 -1.43 0.04", "O -0.17 -1.08 -2.60"]}, "Bader_charges_and_volumes_in_HSE06": "Y +2.26 e and 11.4 Å³; Y +2.26 e and 11.4 Å³", "elastic_dipole_eV": {"HSE06": [14.7, 25.7, 23.1, -3.4, -0.3, 0.1], "DD-r²SCAN": [16.6, 27.4, 24.3, -3.5, -0.3, 0.2], "r²SCAN": [15.7, 26.0, 23.5, -3.4, -0.3, 0.2]}, "relaxation_volume_Å3": {"HSE06": 15.0, "DD-r²SCAN": 15.3, "r²SCAN": 15.4}, "relaxation_volume_with_the_Fermi_level_at_the_conduction_band_Å3": {"HSE06": 12.2, "DD-r²SCAN": 11.7, "r²SCAN": 11.9}, "slopes_of_the_formation_energy": {"meV_per_%_of_biaxial_strain": {"(0 0 1)": {"HSE06": -271, "DD-r²SCAN": -294, "r²SCAN": -276}}, "meV_per_%_of_strain_under_uniaxial_stress": {"[1 0 0]": {"HSE06": -34, "DD-r²SCAN": -40, "r²SCAN": -37}}}}], "levels": [{"transition": "(0/-2)", "notes": ["These charges' lowest forms are different centres, on unlike sites, along unlike axes or with their parts exchanged. So this level and its shifts hold only if the defect can move from one to the other."], "above_the_valence_band_eV": {"HSE06": 1.01, "DD-r²SCAN": 1.28, "r²SCAN": 0.13}, "growth_of_its_distance_from_the_valence_band_meV_per_GPa": {"HSE06": -3, "DD-r²SCAN": -3, "r²SCAN": -4}, "growth_of_its_distance_from_the_conduction_band_meV_per_GPa": {"HSE06": 12, "DD-r²SCAN": 14, "r²SCAN": 15}}], "agreement_of_the_methods": "Each of the defect's volumes and slopes has 3 methods. Of the 7 that aren't close to zero, they agree on every sign, and their range is a median 5% of the largest size. They agree on the order of the charges' volumes.", "series_in_HSE06": {"hydrostatic_pressure": {"volume_change_%": [-1.5, 0.0, 1.5], "pressure_GPa": [3.48, 0.0, -3.15], "band_gap_eV": [6.121, 6.085, 6.062], "charge_0": {"change_in_formation_energy_meV": [338, 0, -328], "mean_distance_from_Y_to_its_6_nearest_O_Å": [2.237, 2.25, 2.263], "mean_distance_from_Y_to_its_7_nearest_O_Å": [2.212, 2.223, 2.236]}, "charge_-2": {"change_in_formation_energy_meV": [320, 0, -301], "mean_distance_from_Y_to_its_7_nearest_O_Å": [2.253, 2.265, 2.279]}, "(0/-2)_between_different_centres_above_the_valence_band_eV": [1.001, 1.01, 1.024]}, "biaxial_strain_on_(0 0 1)": {"strain_%": [-2.0, -1.0, 0.0, 1.0, 2.0], "stress_GPa": [-10.51, -5.04, 0.0, 4.52, 8.34], "volume_change_per_unit_strain": 1.42, "band_gap_eV": [6.093, 6.098, 6.085, 6.081, 6.102], "rise_of_the_valence_top_beyond_its_mean_slope_meV": [17, -2, 0, -3, -18], "charge_0": {"change_in_formation_energy_meV": [529, 265, 0, -259, -500], "mean_distance_from_Y_to_its_6_nearest_O_Å": [2.225, 2.237, 2.25, 2.263, 2.277], "mean_distance_from_Y_to_its_7_nearest_O_Å": [2.201, 2.212, 2.223, 2.235, 2.248]}, "charge_-2": {"change_in_formation_energy_meV": [510, 276, 0, -261, -490], "mean_distance_from_Y_to_its_7_nearest_O_Å": [2.244, 2.254, 2.265, 2.277, 2.289]}, "(0/-2)_between_different_centres_above_the_valence_band_eV": [1.0, 1.015, 1.01, 1.009, 1.015]}, "uniaxial_stress_along_[1 0 0]": {"strain_%": [-1.0, 0.0, 1.0], "stress_GPa": [-3.36, 0.0, 3.11], "volume_change_per_unit_strain": 0.54, "band_gap_eV": [6.071, 6.085, 6.102], "charge_0": {"change_in_formation_energy_meV": [0, 0, -2], "mean_distance_from_Y_to_its_6_nearest_O_Å": [2.247, 2.25, 2.254], "mean_distance_from_Y_to_its_7_nearest_O_Å": [2.22, 2.223, 2.227]}, "charge_-2": {"change_in_formation_energy_meV": [35, 0, -30], "mean_distance_from_Y_to_its_7_nearest_O_Å": [2.261, 2.265, 2.269]}, "(0/-2)_between_different_centres_above_the_valence_band_eV": [1.028, 1.01, 0.996]}}, "run_times": ["HSE06 relaxation and search for lower states of the perfect supercell, in the DFT code (144 atoms): 43 s on one H200.", "HSE06 relaxation and search for lower states, in the DFT code, 2 runs (144 atoms): 41 to 45 s each on one H100.", "HSE06 relaxations and searches for lower states under strain of the perfect supercell, in the DFT code, 3 runs (144 atoms): 71 to 142 s each on one H200.", "HSE06 relaxations and searches for lower states under strain, in the DFT code, 2 runs (144 atoms): 260 to 326 s each on one H100.", "DD-r²SCAN relaxation and search for lower states of the perfect supercell, in the DFT code (144 atoms): 57 s on one H100.", "DD-r²SCAN relaxation and search for lower states, in the DFT code, 2 runs (144 atoms): 55 s each on one H100.", "r²SCAN relaxation and search for lower states of the perfect supercell, in the DFT code (144 atoms): 171 s on 16 vCPUs (AMD EPYC).", "r²SCAN relaxation and search for lower states, in the DFT code, 2 runs (144 atoms): 203 to 249 s each on 16 vCPUs (AMD EPYC 9755, Intel Xeon 6975P-C)."]}